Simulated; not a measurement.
{"property": "nucleation of a metal on a surface: a small cluster", "metal": "Re", "atoms": 3, "substrate": "Si(100)-(2×1), with one H on each dimer atom", "series": ["Re clusters on Si(100)-(2×1), with one H on each dimer atom, by the number of atoms", "Clusters of 3 atoms on Si(100)-(2×1), with one H on each dimer atom, by the metal", "Clusters of 3 Re atoms, by the substrate"], "slab": "The slab was cut from the bulk crystal, with 7 atomic layers and an H-capped back. The lowest 2 layers and their H are held. Its cell has 80 atoms. This is the flat monohydride, whereas a wafer that was last cleaned in HF is rougher and richer in H.", "method": "Plane-wave PAW DFT, with a dipole correction, a 2×2 k-mesh shifted off Γ and 0.03 eV of Gaussian smearing, from which the energies are extrapolated to none. r²SCAN+rVV10 (cutoff 510 eV) chose the structures. PBEsol (510 eV) and rev-vdW-DF2 (510 eV) relaxed those again wherever they give a value, with no wider search. All are on r²SCAN+rVV10's lattice. In the DFT code each final energy had a search for lower electronic states with collinear spins, which doesn't try every magnetic order. There is no spin–orbit, zero-point or thermal term, and no vibrations were calculated. The free atom is in each method's lowest state, which needn't be the real atom's.", "search": "The learned potentials PET-MAD-S v1.6.0 and PET-OMat-S v1.0.0 (with D3) and a third one relaxed 594 random, grown and altered starts, some of them as deep as the lone adatom, and any that split or came within 4.3 Å of its periodic image was dropped. r²SCAN+rVV10 at 450 eV on a 1×1 k-mesh shifted off Γ began to relax 17 of their low structures, and went on with 5, of which 3 had the full settings. A potential also chose some of the relaxations' steps, but every structure here ends on DFT's own forces (at most 0.06 eV/Å, or 0.08 in the other relaxed methods). The lone adatom was relaxed from a structure that another search had found.", "definitions": "On the learned potentials most of this metal's clusters break bonds of this surface, so flat and heaped ones aren't compared. The energies are of the lowest structure that was met by relaxing clusters onto the surface, and include any reaction, so the binding against free atoms is only a lower bound. A positive binding is a gain.", "known_errors": "This method missed our own marks against measurements. In r²SCAN+rVV10, dimers' binding on metals had a median error of 47% (0.09 eV; always guessing the measured median gives 34%), too strong in 6 of 14, with the right sign in 10 of 11 changes over 0.1 eV. Lone atoms' binding, nearly all on metals, had a median error of 26% (0.53 eV; always guessing the measured median gives 15%), too strong in 21 of 26, with the right sign in 48 of 62 changes over 0.1 eV. Whether the flat cluster of six is the lower gave the observed wetting in 50 of 59 pairs, and wrongly said 'wets' in 9 and 'does not wet' in 0, while guessing that metals alone are wetted gets 50. No nitride, silica or passivated face was among these. A search of twice the effort from another seed, on 5 random pairs of this sort, ended over 0.1 eV lower for 3 of 10 structures and as much higher for 1 (by at most 0.6 eV, or 4% of that one's binding against free atoms).", "doubts": ["Some of these results are doubtful; see the notes after them."], "energies_eV": {"binding per atom, against lone adatoms": {"r²SCAN+rVV10": 0.57, "PBEsol": 0.59, "rev-vdW-DF2": 0.72}, "energy per atom over the bulk metal": {"r²SCAN+rVV10": 2.37, "PBEsol": 2.03, "rev-vdW-DF2": 2.31}, "binding per atom, against free atoms": {"r²SCAN+rVV10": 5.59, "PBEsol": 6.76, "rev-vdW-DF2": 5.77}}, "agreement_on_the_sign": {"binding per atom, against lone adatoms": "all 3 methods agree"}, "structures_in_r²SCAN+rVV10": {"surface_cell_ang": [[10.87, 0.0], [0.0, 10.87]], "lowest": {"shape": "planar", "distances_between_neighbours_ang": [2.91, 2.95], "each_atom's_nearest_in_the_slab_ang": ["Si 2.40, Si 2.43, Si 2.46, Si 2.46, Si 2.51, Si 2.52", "Si 2.36, Si 2.42, Si 2.42, Si 2.47, Si 2.48, Si 2.51", "H 1.69, Si 2.32, Si 2.38, Si 2.48, Si 2.54, Si 2.56, Si 2.60"], "heights_over_the_clean_slab's_highest_atom_but_H_ang": [-1.35, -1.53, 0.2], "slab_bonds_parted": {"H–Si": 1, "Si–Si": 4}, "largest_move_of_a_slab_atom_but_H_ang": 2.01, "atoms'_Hirshfeld_moments_muB": [0.3, -0.1, 0.4], "moment_of_the_cell_muB": 1.0, "highest_filled_and_lowest_empty_level_on_the_mesh_from_the_vacuum_eV": [-4.88, -4.48], "binding_within_the_cluster_lifted_off_and_frozen_eV": 2.51, "binding_of_that_frozen_cluster_to_the_slab_eV": 14.27, "distance_to_its_periodic_image_ang": 7.7, "atoms_from_its_middle_ang": ["Re 1.66 -1.16 -0.46", "Re 0.11 1.30 -0.64", "Re -1.78 -0.15 1.09"], "nearest_slab_atoms_ang": ["H -2.51 -1.58 1.61", "Si -2.22 1.05 -0.84", "Si -4.14 -0.09 0.85", "Si -0.11 -1.98 0.94", "Si 0.46 3.69 -0.46", "Si 0.74 0.17 1.40", "Si 1.82 -3.26 -1.67", "Si 3.13 0.82 -0.33", "Si -0.75 -0.95 -1.16", "Si 0.64 1.02 -3.04", "Si 2.09 2.38 -1.75", "Si 3.51 -2.46 0.64", "Si -1.31 2.35 1.24", "Si 3.14 -1.89 -3.09", "Si 4.48 -0.49 -1.79"]}}, "lone_adatom": {"binding_against_the_free_atom_eV": {"r²SCAN+rVV10": 5.02, "PBEsol": 6.17, "rev-vdW-DF2": 5.05}, "in_r²SCAN+rVV10": {"each_atom's_nearest_in_the_slab_ang": ["Si 2.35, Si 2.35, Si 2.36, Si 2.36, Si 2.65, Si 2.68"], "heights_over_the_clean_slab's_highest_atom_but_H_ang": [-1.42], "slab_bonds_parted": {"Si–Si": 1}, "largest_move_of_a_slab_atom_but_H_ang": 0.53, "bader_charge_e": -0.99, "atoms'_Hirshfeld_moments_muB": [0.2], "moment_of_the_cell_muB": 1.0, "highest_filled_and_lowest_empty_level_on_the_mesh_from_the_vacuum_eV": [-4.1, -3.86]}}, "free_atom's_unpaired_electrons": {"r²SCAN+rVV10": 5.0, "PBEsol": 5.0, "rev-vdW-DF2": 5.0, "HSE06+D3(BJ)": 5.0}, "bulk_metal_cohesive_energy_eV": {"r²SCAN+rVV10": 7.96, "PBEsol": 8.79, "rev-vdW-DF2": 8.08}, "clean_slab_in_r²SCAN+rVV10": {"band_edges_from_the_vacuum_on_a_2x2_mesh_through_Gamma_eV": [-5.19, -3.77]}, "other_runs": "Those of the lone adatom, the clean slab and the other references are in this pair's record of two atoms, and each smaller cluster's in its own.", "notes_on_the_results": {"doubts": ["The lone adatom lies 1.4 Å below the slab's highest atom but H, and so in the surface or a hollow of it.", "Under the lowest cluster, a slab atom over 4.5 Å away moved by 1.3 Å, so its energy may include a change of the surface itself.", "An atom of the lowest cluster lies 1.5 Å below the slab's highest atom but H, and so in the surface or a hollow of it.", "The lowest cluster of 2 lies at another depth than this size's, by over 1.5 Å. So a binding that counts from such a one includes a change of place, and can be large and of either sign.", "On the learned potentials, bonds of the slab parted under 100% of the clusters of four that were let down on it. Such structures are many, so a lower one may well have been missed, for the lone adatom too.", "The program questioned the state or energy of the lowest cluster of 2 in HSE06+D3(BJ) (dispersion_reference_change)."]}, "run_times": ["relaxations with a learned potential, and not DFT, 2 runs (83 atoms): 13 to 24 s each on one shared H100.", "search for a cluster's structures on the learned potential PET-MAD-S v1.6.0 (83 atoms): 1,145 s on 8 vCPUs (Intel Xeon).", "search for a cluster's structures on the learned potential PET-OMat-S v1.0.0 (83 atoms): 686 s on 8 vCPUs (Intel Xeon).", "r²SCAN+rVV10 points of a first look at a cluster, in the DFT code, 5 runs (83 atoms): 13 to 21 s each on one H100.", "r²SCAN+rVV10 points of a first look at a cluster (first steps chosen on PET-MAD-S v1.6.0, corrected to them), in the DFT code, 6 runs (83 atoms): 22 to 40 s each on one H100.", "r²SCAN+rVV10 points of a first look at a cluster (first steps chosen on PET-OMat-S v1.0.0, corrected to them), in the DFT code, 6 runs (83 atoms): 21 to 33 s each on one H100.", "r²SCAN+rVV10 points that relax a cluster, in the DFT code (83 atoms): 14 s on one H100.", "r²SCAN+rVV10 points that relax a cluster (first steps chosen on PET-MAD-S v1.6.0, corrected to them), in the DFT code, 3 runs (83 atoms): 19 to 27 s each on one H100.", "r²SCAN+rVV10 points that relax a cluster (first steps chosen on PET-OMat-S v1.0.0, corrected to them), in the DFT code (83 atoms): 32 s on one H100.", "r²SCAN+rVV10 points that relax a cluster, with the search for lower states (first steps chosen on PET-OMat-S v1.0.0, corrected to them), in the DFT code (83 atoms): 33 s on one H100.", "r²SCAN+rVV10 points that relax a cluster, with the search for lower states, in the DFT code (83 atoms): 26 s on one H100.", "search for a cluster's structures at the lone adatom's depth, on the learned potential PET-MAD-S v1.6.0, 2 runs (83 atoms): 92 to 124 s each on 16 vCPUs (AMD EPYC, Intel Xeon).", "search for a cluster's structures at the lone adatom's depth, on the learned potential PET-OMat-S v1.0.0, 2 runs (83 atoms): 78 to 140 s each on 16 vCPUs (AMD EPYC, Intel Xeon).", "r²SCAN+rVV10 points that relax a cluster, with the search for lower states (first steps chosen on PET-MAD-S v1.6.0, corrected to them), in the DFT code (83 atoms): 35 s on one H100.", "PBEsol points that relax a cluster, with the search for lower states (first steps chosen on PET-MAD-S v1.6.0, corrected to them), in the DFT code (83 atoms): 29 s on one H100.", "rev-vdW-DF2 points that relax a cluster, with the search for lower states (first steps chosen on PET-MAD-S v1.6.0, corrected to them), in the DFT code (83 atoms): 34 s on one H100.", "r²SCAN+rVV10 single points of a cluster lifted off its slab, with the search for lower states, in the DFT code (3 atoms): 14 s on one H100."]}